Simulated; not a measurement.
{"material": "P-4m2 InGaAs₂(100) [zincblende (110)] on P-3m1 HfSe₂(0001)", "family": "junctions of semiconductors and insulators", "design": {"substrate": "HfSe2", "film": "InGaAs2", "fit": 1}, "method": "One abrupt interface between two stoichiometric slabs in vacuum, at 0 K, with the film strained to the substrate. Indices are on the axes of each space group's standard setting. Each crystal was relaxed beforehand in r²SCAN+rVV10 in VASP. The learned potential PET-MAD ranked its faces and endings, and with D3 chose the arrangement, and but for magnetic metals and some other magnets set the film's thinning and inner displacements and each slab's far face, which DFT holds as they are. r²SCAN+rVV10 in our DFT code (PAW, 480 eV, dipole correction) relaxed up to 6 Å on each side of the interface, and the same atoms of each slab alone, for up to three pairs of endings. The values are those of the pair with the highest work of separation less the cost of its two cuts, which is the potential's less what the bare slabs gain in DFT. Band edges are those of the unstrained bulk crystals in HSE06, plus any spin–orbit shift from r²SCAN in VASP, lined up by the atoms' potentials in each slab's middle, and followed to the interface along any field there.", "check_against_measurements": {"summary": "The valence offsets were compared with published measurements on 103 pairs, whatever face was measured, and the conduction offsets on 40, many of them derived from measured gaps. They were 0.91 and 0.93 eV off (root mean square). Half of the valence offsets were within 0.38 eV, but 19 missed by over 1 eV, and the worst by 3.9 eV. Sorted afterwards, those with a face that is said to be made neutral by a partly filled plane, or with a warning of a field, did no better than predicting no change, and those with a gap of over 6 eV were about 1.2 eV off. The work and the dipole are unchecked. About a fifth of the library was added after this comparison: most of its magnets, ordered alloys and semimetals, every crystal of over 24 atoms, and those with Pr, Nd or a noble gas.", "properties": {"valence offset": {"bar": "missed, with a mean error in a change of 0.92 eV, against a bar of 0.35 and 1.76 for predicting no change", "least_change_taken_as_resolved": "0.95 eV"}, "conduction offset": {"bar": "missed, with a mean error in a change of 0.70 eV, against a bar of 0.35 and 1.42 for predicting no change", "least_change_taken_as_resolved": "0.95 eV"}}}, "warnings": ["Under this face, InGaAs₂'s ordered cell has planes with unlike shares of In and Ga, where a random alloy's are alike. So its bare levels and the values belong to this ordering and ending, and needn't be the alloy's.", "InGaAs₂ is a small ordered cell, which stands for a crystal whose mixed atoms are usually disordered. Its gap and band edges may differ from a random one's by a few tenths of an eV.", "Nothing tests how far the two crystals would react in time, or whether this interface could be grown. Other faces, endings or oxygen contents can give very different values."], "substrate": {"formula": "HfSe2", "space_group": "P-3m1", "lattice_lengths_A": [3.755, 3.755, 6.19], "face": "(0001)", "cells_in_the_ending": 1, "outer_planes_before_relaxing": "Se, Hf at 1.6 Å", "on_the_relaxed_bare_face": "each element's outermost atom lies at a depth of 0.0 Å for Se and 1.6 Å for Hf", "hse06_gap_eV": 1.0, "r2scan_rvv10_gap_without_spin_orbit_coupling_eV": 0.78, "spin_orbit_coupling_included": true, "bare_ionisation_energy_eV": 5.87, "bare_electron_affinity_eV": 4.87}, "film": {"formula": "InGaAs2", "space_group": "P-4m2", "lattice_lengths_A": [4.129, 4.129, 5.929], "face": "(100)", "cells_in_the_ending": 1, "outer_planes_before_relaxing": "InAs, GaAs at 2.1 Å", "on_the_relaxed_bare_face": "each element's outermost atom lies at a depth of 0.0 Å for As, 0.7 Å for In and 2.2 Å for Ga", "note": "The lattice lengths are the unstrained crystal's, and the bare levels the strained film's.", "hse06_gap_eV": 0.56, "r2scan_rvv10_gap_without_spin_orbit_coupling_eV": 0.33, "spin_orbit_coupling_included": true, "bare_ionisation_energy_eV": 4.93, "bare_electron_affinity_eV": 4.38}, "fit": "5 cells of InGaAs₂(100) on 10 of HfSe₂(0001), with [021] along [5-4-10], in 122.1 Å² and 240 atoms; the film is strained by +3.8% and −3.9% in the plane and −0.5% along its normal", "values": {"valence_offset_eV": 0.67, "conduction_offset_eV": 0.23, "work_of_separation_J_per_m2": 0.24, "shortest_distance_across_A": 3.27, "interface_dipole_eV": -0.26, "alignment": "staggered (type II), with the lower conduction edge in HfSe₂ and the higher valence edge in InGaAs₂"}, "standard_errors": {}, "definitions": {"valence_offset_eV": "The film's valence edge less the substrate's.", "conduction_offset_eV": "The film's conduction edge less the substrate's.", "work_of_separation_J_per_m2": "The energy to part the interface into two relaxed slabs, with the film still strained.", "shortest_distance_across_A": "The shortest distance between an atom of the substrate and one of the film.", "interface_dipole_eV": "How far joining raises the film's levels against the substrate's, from where a common vacuum level puts them."}, "search": ["the learned potential PET-MAD, with D3's dispersion, relaxed 32 placings of 2 pairs of endings, and has a work of separation of 0.26 J/m² for this one", "HfSe₂ ends, before relaxing and in one cell of its face, in Se, Hf at 1.6 Å", "InGaAs₂ ends, before relaxing and in one cell of its face, in InAs, GaAs at 2.1 Å", "InGaAs₂'s indices are on its ordered cell's axes, and its (100) is the (110) face of its parent zincblende"], "other_endings": ["in the same DFT with InGaAs₂ ending in GaAs, InAs at 2.1 Å, which ranks 0.03 J/m² behind: valence offset +0.58 eV, conduction offset +0.14 eV, dipole −0.11 eV and work of separation 0.21 J/m², with a bare ionisation energy of 5.17 eV for InGaAs₂ and As–Se nearest across (its joined cell's furthest atom, of Ga, moved 0.65 Å)"], "bonding": "shortest distance across 3.27 Å (As–Se, the film's atom first); contacts within 1.17 times their covalent radii and 0.7 Å of both atoms' shortest: none", "structure": {"cell_A": [[-1.877, 9.755, 0.0], [-11.264, -6.503, 0.0], [0.0, 0.0, 61.44]], "symbols": "Se Hf Se Se Hf Se Se Hf Se Se Hf Se Se Hf Se Se Hf Se Se Hf Se Se Hf Se Se Hf Se Se Hf Se Se Hf Se Se Hf Se Se Hf Se Se Hf Se Se Hf Se Se Hf Se Se Hf Se Se Hf Se Se Hf Se Se Hf Se Se Hf Se Se Hf Se Se Hf Se Se Hf Se Se Hf Se Se Hf Se Se Hf Se Se Hf Se Se Hf Se Se Hf Se Se Hf Se Se Hf Se Se Hf Se Se Hf Se Se Hf Se Se Hf Se Se Hf Se Se Hf Se Se Hf Se Se Hf Se Ga As In As Ga As In As Ga As In As Ga As In As Ga As In As Ga As In As Ga As In As Ga As In As Ga As In As Ga As In As Ga As In As Ga As In As Ga As In As Ga As In As Ga As In As Ga As In As Ga As In As Ga As In As Ga As In As Ga As In As Ga As In As Ga As In As Ga As In As Ga As In As Ga As In As Ga As In As Ga As In As Ga As In As Ga As In As Ga As In As", "substrate_atoms": 120, "positions_from_the_learned_potential_A": [[-7.51, -2.17, 6.79], [-9.39, -3.26, 8.35], [-9.39, -1.08, 9.9], [-7.51, -2.17, 13.0], [-9.39, -3.25, 14.56], [-9.39, -1.08, 16.11], [-7.51, -2.17, 19.19], [-9.39, -3.25, 20.75], [-9.39, -1.08, 22.3], [-7.53, -2.16, 25.43], [-9.4, -3.25, 26.99], [-9.41, -1.08, 28.56], [-9.39, 1.08, 6.79], [-11.27, -0.01, 8.35], [-11.27, 2.17, 9.9], [-9.39, 1.08, 13.0], [-11.26, -0.0, 14.56], [-11.26, 2.17, 16.11], [-9.39, 1.08, 19.19], [-11.26, -0.0, 20.75], [-11.26, 2.17, 22.3], [-9.38, 1.09, 25.44], [-11.28, 0.01, 26.96], [-11.3, 2.19, 28.5], [-3.76, -2.17, 6.79], [-7.51, 6.5, 8.35], [-5.63, -1.08, 9.9], [-3.75, -2.17, 13.0], [-7.51, 6.5, 14.56], [-5.63, -1.08, 16.11], [-3.75, -2.17, 19.19], [-7.51, 6.5, 20.75], [-5.63, -1.08, 22.3], [-5.63, 7.58, 25.38], [-5.63, -3.25, 26.94], [-5.61, -1.09, 28.5], [-5.63, 1.08, 6.79], [-7.51, -0.01, 8.35], [-7.51, 2.17, 9.9], [-5.63, 1.08, 13.0], [-7.51, -0.0, 14.56], [-7.51, 2.17, 16.11], [-5.63, 1.08, 19.19], [-7.51, -0.0, 20.75], [-7.51, 2.17, 22.3], [-5.66, 1.06, 25.39], [-7.5, -0.0, 26.99], [-7.49, 2.17, 28.55], [-7.51, 4.33, 6.79], [-9.39, 3.25, 8.35], [-7.51, -4.33, 9.9], [-7.51, 4.34, 13.0], [-9.39, 3.25, 14.56], [-9.39, 5.42, 16.11], [-7.51, 4.34, 19.19], [-9.39, 3.25, 20.75], [-9.39, 5.42, 22.3], [-7.54, 4.33, 25.41], [-9.39, 3.25, 27.0], [-7.49, -4.32, 28.58], [-1.88, 1.08, 6.79], [-3.76, -0.01, 8.35], [-3.76, 2.17, 9.9], [-1.88, 1.08, 13.0], [-3.75, -0.0, 14.56], [-3.75, 2.17, 16.11], [-1.88, 1.08, 19.19], [-3.75, -0.0, 20.75], [-3.75, 2.17, 22.3], [-1.88, 1.09, 25.38], [-3.75, -0.02, 26.93], [-3.76, 2.16, 28.46], [-3.76, 4.33, 6.79], [-5.64, 3.25, 8.35], [-5.63, 5.42, 9.9], [-3.75, 4.34, 13.0], [-5.63, 3.25, 14.56], [-5.63, 5.42, 16.11], [-3.75, 4.34, 19.19], [-5.63, 3.25, 20.75], [-5.63, 5.42, 22.3], [-3.75, 4.33, 25.38], [-5.64, 3.24, 26.91], [-5.62, 5.4, 28.45], [-9.39, -5.42, 6.79], [-1.88, 9.75, 8.35], [-11.27, -4.33, 9.9], [-9.39, -5.42, 13.0], [0.0, 0.0, 14.56], [-11.26, -4.34, 16.11], [-9.39, -5.42, 19.19], [0.0, 0.0, 20.75], [-11.26, -4.34, 22.3], [-9.37, -5.4, 25.43], [-0.01, 0.01, 26.93], [-11.29, -4.33, 28.5], [-11.27, -2.17, 6.79], [-1.88, 3.25, 8.35], [-1.88, 5.42, 9.9], [-11.26, -2.17, 13.0], [-1.88, 3.25, 14.56], [-1.88, 5.42, 16.11], [-11.26, -2.17, 19.19], [-1.88, 3.25, 20.75], [-1.88, 5.42, 22.3], [-11.24, -2.15, 25.41], [-1.87, 3.26, 26.93], [-1.89, 5.42, 28.52], [-1.88, 7.59, 6.79], [-3.76, 6.5, 8.35], [-1.88, -1.08, 9.9], [-1.88, 7.59, 13.0], [-3.75, 6.5, 14.56], [-3.75, 8.67, 16.11], [-1.88, 7.59, 19.19], [-3.75, 6.5, 20.75], [-3.75, 8.67, 22.3], [-1.87, 7.59, 25.39], [-3.75, 6.5, 26.93], [-1.88, -1.08, 28.52], [-6.1, -0.03, 53.86], [-6.84, 2.13, 54.65], [-5.82, 3.22, 52.44], [-7.32, -1.36, 52.24], [-6.35, -0.31, 50.21], [-6.89, 2.08, 50.28], [-5.8, 3.23, 48.19], [-7.31, -1.35, 48.19], [-6.38, -0.32, 46.14], [-6.92, 2.06, 46.14], [-5.8, 3.23, 44.08], [-7.31, -1.35, 44.09], [-6.38, -0.32, 42.03], [-6.92, 2.06, 42.03], [-5.8, 3.23, 39.98], [-7.31, -1.35, 39.98], [-6.38, -0.32, 37.92], [-6.92, 2.06, 37.92], [-5.79, 3.24, 35.88], [-7.3, -1.33, 35.87], [-6.39, -0.35, 33.76], [-6.92, 2.05, 33.79], [-5.54, 3.54, 32.18], [-7.17, -1.18, 31.59], [-10.23, -4.59, 53.86], [-10.97, -2.42, 54.65], [-9.95, -1.34, 52.44], [-0.19, 0.59, 52.24], [-10.48, -4.87, 50.21], [-11.02, -2.48, 50.28], [-9.93, -1.32, 48.19], [-0.18, 0.6, 48.19], [-10.51, -4.87, 46.14], [-11.05, -2.49, 46.14], [-9.93, -1.32, 44.08], [-0.18, 0.6, 44.09], [-10.51, -4.87, 42.03], [-11.05, -2.49, 42.03], [-9.93, -1.32, 39.98], [-0.18, 0.6, 39.98], [-10.51, -4.87, 37.92], [-11.05, -2.49, 37.92], [-9.93, -1.32, 35.86], [-0.16, 0.62, 35.87], [-10.52, -4.91, 33.75], [-11.06, -2.52, 33.78], [-9.66, -1.04, 32.16], [-11.3, -5.79, 31.6], [-4.97, 7.12, 53.86], [-3.84, -0.47, 54.65], [-2.81, 0.61, 52.44], [-6.19, 5.79, 52.24], [-5.22, 6.84, 50.21], [-3.88, -0.52, 50.28], [-2.79, 0.63, 48.19], [-6.18, 5.8, 48.19], [-5.25, 6.83, 46.14], [-3.92, -0.54, 46.14], [-2.79, 0.63, 44.08], [-6.18, 5.8, 44.09], [-5.25, 6.83, 42.03], [-3.92, -0.54, 42.03], [-2.79, 0.63, 39.98], [-6.18, 5.8, 39.98], [-5.25, 6.83, 37.92], [-3.92, -0.54, 37.92], [-2.79, 0.64, 35.88], [-6.18, 5.82, 35.89], [-5.29, 6.81, 33.79], [-3.92, -0.55, 33.8], [-2.52, 0.92, 32.18], [-6.06, 5.98, 31.62], [-9.1, 2.57, 53.86], [-9.85, 4.73, 54.65], [-6.94, -3.94, 52.44], [-10.32, 1.24, 52.24], [-9.35, 2.29, 50.21], [-9.89, 4.68, 50.28], [-6.92, -3.92, 48.19], [-10.31, 1.25, 48.19], [-9.38, 2.28, 46.14], [-9.93, 4.66, 46.14], [-6.92, -3.92, 44.08], [-10.31, 1.25, 44.09], [-9.38, 2.28, 42.03], [-9.93, 4.66, 42.03], [-6.92, -3.92, 39.98], [-10.31, 1.25, 39.98], [-9.38, 2.28, 37.92], [-9.93, 4.66, 37.92], [-6.93, -3.92, 35.86], [-10.3, 1.27, 35.87], [-9.39, 2.26, 33.77], [-9.92, 4.65, 33.77], [-6.7, -3.65, 32.09], [-10.18, 1.39, 31.61], [-1.97, 4.52, 53.86], [-2.71, 6.68, 54.65], [-1.68, 7.77, 52.44], [-3.19, 3.19, 52.24], [-2.22, 4.24, 50.21], [-2.76, 6.63, 50.28], [-1.67, 7.79, 48.19], [-3.18, 3.2, 48.19], [-2.25, 4.23, 46.14], [-2.79, 6.62, 46.14], [-1.67, 7.79, 44.08], [-3.18, 3.2, 44.09], [-2.25, 4.23, 42.03], [-2.79, 6.62, 42.03], [-1.67, 7.79, 39.98], [-3.18, 3.2, 39.98], [-2.25, 4.23, 37.92], [-2.79, 6.62, 37.92], [-1.67, 7.79, 35.87], [-3.16, 3.22, 35.88], [-2.27, 4.2, 33.76], [-2.81, 6.59, 33.81], [-12.67, 1.54, 32.2], [-3.05, 3.36, 31.59]], "relaxed_positions_A": [[-7.51, -2.17, 6.79], [-9.39, -3.26, 8.35], [-9.39, -1.08, 9.9], [-7.51, -2.17, 13.0], [-9.39, -3.25, 14.56], [-9.39, -1.08, 16.11], [-7.51, -2.17, 19.19], [-9.39, -3.25, 20.75], [-9.39, -1.08, 22.3], [-7.52, -2.17, 25.42], [-9.4, -3.24, 26.98], [-9.4, -1.08, 28.55], [-9.39, 1.08, 6.79], [-11.27, -0.01, 8.35], [-11.27, 2.17, 9.9], [-9.39, 1.08, 13.0], [-11.26, 0.0, 14.56], [-11.26, 2.17, 16.11], [-9.39, 1.08, 19.19], [-11.26, 0.0, 20.75], [-11.26, 2.17, 22.3], [-9.38, 1.09, 25.43], [-11.28, 0.01, 26.96], [-11.29, 2.18, 28.5], [-3.76, -2.17, 6.79], [-7.51, 6.5, 8.35], [-5.63, -1.08, 9.9], [-3.75, -2.17, 13.0], [-7.51, 6.5, 14.56], [-5.63, -1.08, 16.11], [-3.75, -2.17, 19.19], [-7.51, 6.5, 20.75], [-5.63, -1.08, 22.3], [-5.63, 7.58, 25.37], [-5.62, -3.25, 26.95], [-5.61, -1.09, 28.5], [-5.63, 1.08, 6.79], [-7.51, -0.01, 8.35], [-7.51, 2.17, 9.9], [-5.63, 1.08, 13.0], [-7.51, 0.0, 14.56], [-7.51, 2.17, 16.11], [-5.63, 1.08, 19.19], [-7.51, 0.0, 20.75], [-7.51, 2.17, 22.3], [-5.66, 1.07, 25.38], [-7.5, -0.0, 26.98], [-7.49, 2.17, 28.54], [-7.51, 4.33, 6.79], [-9.39, 3.25, 8.35], [-7.51, -4.33, 9.9], [-7.51, 4.34, 13.0], [-9.39, 3.25, 14.56], [-9.39, 5.42, 16.11], [-7.51, 4.34, 19.19], [-9.39, 3.25, 20.75], [-9.39, 5.42, 22.3], [-7.54, 4.33, 25.4], [-9.39, 3.25, 26.99], [-7.5, -4.33, 28.56], [-1.88, 1.08, 6.79], [-3.76, -0.01, 8.35], [-3.76, 2.17, 9.9], [-1.88, 1.08, 13.0], [-3.75, 0.0, 14.56], [-3.75, 2.17, 16.11], [-1.88, 1.08, 19.19], [-3.75, 0.0, 20.75], [-3.75, 2.17, 22.3], [-1.88, 1.08, 25.37], [-3.76, -0.01, 26.92], [-3.76, 2.16, 28.47], [-3.76, 4.33, 6.79], [-5.64, 3.25, 8.35], [-5.63, 5.42, 9.9], [-3.75, 4.34, 13.0], [-5.63, 3.25, 14.56], [-5.63, 5.42, 16.11], [-3.75, 4.34, 19.19], [-5.63, 3.25, 20.75], [-5.63, 5.42, 22.3], [-3.75, 4.33, 25.36], [-5.63, 3.25, 26.91], [-5.62, 5.4, 28.45], [-9.39, -5.42, 6.79], [-1.88, 9.75, 8.35], [-11.27, -4.33, 9.9], [-9.39, -5.42, 13.0], [0.0, 0.0, 14.56], [-11.26, -4.34, 16.11], [-9.39, -5.42, 19.19], [0.0, 0.0, 20.75], [-11.26, -4.34, 22.3], [-9.37, -5.4, 25.42], [-0.0, 0.01, 26.93], [-11.29, -4.33, 28.49], [-11.27, -2.17, 6.79], [-1.88, 3.25, 8.35], [-1.88, 5.42, 9.9], [-11.26, -2.17, 13.0], [-1.88, 3.25, 14.56], [-1.88, 5.42, 16.11], [-11.26, -2.17, 19.19], [-1.88, 3.25, 20.75], [-1.88, 5.42, 22.3], [-11.25, -2.15, 25.4], [-1.88, 3.26, 26.92], [-1.89, 5.42, 28.51], [-1.88, 7.59, 6.79], [-3.76, 6.5, 8.35], [-1.88, -1.08, 9.9], [-1.88, 7.59, 13.0], [-3.75, 6.5, 14.56], [-3.75, 8.67, 16.11], [-1.88, 7.59, 19.19], [-3.75, 6.5, 20.75], [-3.75, 8.67, 22.3], [-1.88, 7.59, 25.38], [-3.76, 6.5, 26.92], [-1.88, -1.09, 28.5], [-6.09, -0.04, 53.87], [-6.84, 2.13, 54.65], [-5.81, 3.21, 52.45], [-7.31, -1.37, 52.25], [-6.34, -0.32, 50.22], [-6.88, 2.07, 50.29], [-5.79, 3.23, 48.2], [-7.3, -1.36, 48.2], [-6.37, -0.32, 46.14], [-6.91, 2.06, 46.14], [-5.79, 3.23, 44.09], [-7.3, -1.36, 44.09], [-6.37, -0.32, 42.04], [-6.91, 2.06, 42.04], [-5.79, 3.23, 39.98], [-7.3, -1.36, 39.98], [-6.37, -0.32, 37.93], [-6.91, 2.06, 37.93], [-5.79, 3.23, 35.88], [-7.3, -1.33, 35.88], [-6.39, -0.35, 33.78], [-6.92, 2.04, 33.8], [-5.54, 3.54, 32.2], [-7.18, -1.18, 31.61], [-10.22, -4.59, 53.87], [-10.97, -2.43, 54.65], [-9.94, -1.34, 52.45], [-0.18, 0.58, 52.25], [-10.47, -4.87, 50.22], [-11.01, -2.48, 50.29], [-9.92, -1.32, 48.2], [-0.17, 0.59, 48.2], [-10.5, -4.88, 46.14], [-11.04, -2.49, 46.14], [-9.92, -1.32, 44.09], [-0.17, 0.59, 44.09], [-10.5, -4.88, 42.04], [-11.04, -2.49, 42.04], [-9.92, -1.32, 39.98], [-0.17, 0.59, 39.98], [-10.5, -4.88, 37.93], [-11.04, -2.49, 37.93], [-9.93, -1.32, 35.87], [-0.16, 0.61, 35.88], [-10.52, -4.91, 33.78], [-11.06, -2.52, 33.79], [-9.67, -1.04, 32.19], [-11.3, -5.78, 31.62], [-4.96, 7.12, 53.87], [-3.83, -0.48, 54.65], [-2.8, 0.61, 52.45], [-6.18, 5.79, 52.25], [-5.22, 6.84, 50.22], [-3.88, -0.53, 50.29], [-2.79, 0.63, 48.2], [-6.17, 5.8, 48.2], [-5.24, 6.83, 46.14], [-3.91, -0.54, 46.14], [-2.79, 0.63, 44.09], [-6.17, 5.8, 44.09], [-5.24, 6.83, 42.04], [-3.91, -0.54, 42.04], [-2.79, 0.63, 39.98], [-6.17, 5.8, 39.98], [-5.24, 6.83, 37.93], [-3.91, -0.54, 37.93], [-2.79, 0.64, 35.88], [-6.18, 5.81, 35.89], [-5.28, 6.81, 33.81], [-3.92, -0.55, 33.8], [-2.53, 0.93, 32.19], [-6.06, 5.98, 31.64], [-9.09, 2.56, 53.87], [-9.84, 4.73, 54.65], [-6.93, -3.94, 52.45], [-10.31, 1.23, 52.25], [-9.35, 2.28, 50.22], [-9.88, 4.67, 50.29], [-6.92, -3.92, 48.2], [-10.31, 1.25, 48.2], [-9.37, 2.28, 46.14], [-9.92, 4.66, 46.14], [-6.92, -3.92, 44.09], [-10.31, 1.25, 44.09], [-9.37, 2.28, 42.04], [-9.92, 4.66, 42.04], [-6.92, -3.92, 39.98], [-10.31, 1.25, 39.98], [-9.37, 2.28, 37.93], [-9.92, 4.66, 37.93], [-6.93, -3.92, 35.87], [-10.3, 1.26, 35.88], [-9.39, 2.25, 33.79], [-9.93, 4.64, 33.79], [-6.7, -3.63, 32.14], [-10.17, 1.4, 31.62], [-1.96, 4.51, 53.87], [-2.7, 6.68, 54.65], [-1.68, 7.76, 52.45], [-3.18, 3.18, 52.25], [-2.21, 4.23, 50.22], [-2.75, 6.63, 50.29], [-1.66, 7.78, 48.2], [-3.17, 3.2, 48.2], [-2.24, 4.23, 46.14], [-2.78, 6.61, 46.14], [-1.66, 7.78, 44.09], [-3.17, 3.2, 44.09], [-2.24, 4.23, 42.04], [-2.78, 6.61, 42.04], [-1.66, 7.78, 39.98], [-3.17, 3.2, 39.98], [-2.24, 4.23, 37.93], [-2.78, 6.61, 37.93], [-1.66, 7.79, 35.88], [-3.17, 3.21, 35.88], [-2.26, 4.2, 33.79], [-2.81, 6.59, 33.82], [-12.66, 1.54, 32.22], [-3.04, 3.37, 31.61]], "largest_force_eV_per_A": 0.025}, "run_times": ["structure search with the learned potential PET-MAD and D3 (240 atoms): 345 s on 16 vCPUs (Intel Xeon).", "r²SCAN+rVV10 potentials and edges of a bulk crystal in our DFT code, 2 runs (3 to 4 atoms): 3 to 6 s each on 16 vCPUs (AMD EPYC).", "HSE06 band edges of a bulk crystal in our DFT code, 2 runs (3 to 4 atoms): 6 to 7 s each on 16 vCPUs (AMD EPYC).", "r²SCAN+rVV10 relaxation of a slab in our DFT code, 5 runs (120 to 240 atoms): 180 to 1,191 s each on 16 vCPUs (AMD EPYC, Intel Xeon).", "r²SCAN+rVV10 single point of a slab in our DFT code, 4 runs (120 to 240 atoms): 106 to 967 s each on 16 vCPUs (AMD EPYC, Intel Xeon).", "r²SCAN+rVV10 single point of a slab in our DFT code (240 atoms): 375 s on 60 vCPUs (Intel Xeon).", "r²SCAN+rVV10 single point of a slab in our DFT code, with no result as it stopped with an error, 2 runs: 365 to 387 s each on 16 vCPUs (AMD EPYC)."]}